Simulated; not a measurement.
{"subject": "The ideal tensile strength of the Σ5 (310)[001] symmetric tilt boundary of Ir (fcc), with Th in place of Ir", "series": ["Tensile strength of the Σ5 (310)[001] symmetric tilt boundary of Ir (fcc) with guests, at 4.3 atoms per nm²", "Tensile strength of grain boundaries of Ir (fcc) with Th"], "method": "Plane-wave PAW DFT in VASP 6.6.1 (our patched build, which its runs name), at 0 K, without vibrations or spin–orbit coupling. A periodic bicrystal is stretched along its boundaries' normal, with its width held at the bulk's and no shear strain, and its atoms are relaxed at each step. The strength is the highest normal stress on that path. r²SCAN, PBEsol and RPBE each have a path of their own, on their own lattice and with their own random shaking. The cell is too small for a crack or a dislocation to start locally, so this is an ideal strength, far above a real one. The cell has 44 sites, is 3.9 Å across at its narrowest, and has two equivalent boundaries about 14 Å apart. Their starting form was proposed by a search on potentials, relaxed by DFT in our DFT code, and scaled to VASP's lattice. Strains count from that clean cell's height. Each boundary has one Th atom for every 0.23 nm², started at the site that was lowest for it in a wider cell, though another may be lower at this coverage. Whether so much would gather there isn't tested. A large guest's path starts compressed, and that of a small one on a site may start stretched. The clean boundary is pulled in the same cell, which may be wider than its smallest repeat, and so weaker. The steps are of 3% strain, until the stress has fallen by a fifth, or for three steps after its highest. A bicrystal goes on past such a fall while it has slid more than it has opened, and for up to six steps after its highest while its stress is rising again. Two more, of 1.5% and 0.75%, then start from the highest point so far, and from any earlier peak that it fell a fifth from. In a bicrystal they also start wherever a steep rise broke off, if it could have passed the highest stress by a tenth within them. Each step's start is shaken by 0.02 Å, and relaxed without symmetry, by an optimiser of ours, to 0.008 eV/Å, or until its stress is 30% under the highest. So a stress that is marked as not fully relaxed shows only where we stopped, and might have fallen to nothing. No test for saddles follows, and the highest point usually lies slightly past an instability. The datasets are Ir and Th, the cutoff is 450 eV, and the Gaussian smearing is 0.15 eV. The bicrystal's mesh is 7×5×1. Stresses are corrected for the basis's own (Pulay) stress, which was found from the bulk's energies, and is +0.1 GPa in r²SCAN. The k-points that are listed for the lattice's runs are counted before the crystal's symmetry reduced them. The paths have no spin. r²SCAN's highest point is also solved from a start with parallel moments on its transition metals, though a rough first run in PBEsol can remove weak ones.", "known_errors": "In our tests, other shaking and a finer k-mesh changed 15 strengths of six boundaries by a median 2%, but one by over 10% (Cu with Bi), and moved Cu's stresses before the peak by up to 9% of its strength, and Al's by about 5%. Merely rerunning an Ir boundary that rearranges changed its strength by up to 12%. Doubling the cell's narrow side lowered the strength of Mo's Σ5 (310) by 11%, and made the Σ3 (111) of Mo and W give way sooner too, but didn't change that of NiAl's Σ5 (310). A second code, our DFT code, with the unstretched cell's height and shear relaxed, gave seven r²SCAN strengths from 5% lower to 0.5% higher. ", "lab_check": "This sort passed its lab check, of the sign of a guest's effect in metals, but with no margin. By the median of two or three boundaries, r²SCAN had the right sign for 36 of 37 pairs of guest and metal that mechanical tests find embrittled, and for 4 of 6 that they find strengthened. Three of those six changes are within 2% of zero, and it wrongly has Th weaken Ir by about 30%. Two more pairs had too few values. Most of the measurements are loose, and the strengths' sizes are unchecked.", "doubts": ["Some of these results are doubtful; see the notes after them."], "the_clean_boundary": {"strain_percent_and_stress_GPa": {"r²SCAN": [[0.0, 0.0], [3.0, 15.1], [6.0, 26.8], [9.0, 35.2], [9.75, 24.5, "not fully relaxed"], [10.5, 20.8, "not fully relaxed"], [12.0, 22.8, "not fully relaxed"], [15.0, 24.1, "not fully relaxed"], [18.0, 21.9, "not fully relaxed"]], "PBEsol": [[0.0, 0.3], [3.0, 15.8], [6.0, 27.8], [9.0, 36.5], [9.75, 38.1], [10.5, 24.4, "not fully relaxed"], [12.0, 24.7, "not fully relaxed"]], "RPBE": [[0.0, 0.1], [3.0, 13.4], [6.0, 23.6], [9.0, 27.3], [9.75, 15.4, "not fully relaxed"], [10.5, 14.7, "not fully relaxed"], [12.0, 16.2, "not fully relaxed"], [15.0, 17.5, "not fully relaxed"], [18.0, 17.4, "not fully relaxed"]]}, "strength_GPa": {"r²SCAN": 35.2, "PBEsol": 38.1, "RPBE": 27.3}, "r²SCAN_at_the_highest_stress": {"mean_sideways_stress_GPa": 17.4, "shear_stress_on_the_plane_GPa": 0.0}, "r²SCAN_structures": {"most_stretched_bond": {"atoms": "Ir–Ir", "length_A": {"at_0_percent": 2.51, "at_the_highest_stress": 2.77}, "its_nearer_atom_from_a_boundary_A": 0.6}, "roomiest_hole": {"at_0_percent": {"radius_to_the_nearest_nucleus_A": 2.1, "that_atom's_first_distance_from_a_boundary_A": 1}, "at_the_highest_stress": {"radius_to_the_nearest_nucleus_A": 2.3, "that_atom's_first_distance_from_a_boundary_A": 2}, "at_18_percent_not_fully_relaxed": {"radius_to_the_nearest_nucleus_A": 3.2, "that_atom's_first_distance_from_a_boundary_A": 1}}, "largest_sideways_slip_between_neighbours_A": {"at_the_highest_stress": 0.1, "at_18_percent_not_fully_relaxed": 3.4}}}, "the_boundary_with_Th": {"strain_percent_and_stress_GPa": {"r²SCAN": [[0.0, -13.0], [3.0, 3.1], [6.0, 15.0], [9.0, 22.3], [10.5, 23.1], [11.25, 23.3], [12.0, 23.7], [12.75, 24.1], [13.5, 16.4, "not fully relaxed"], [15.0, 15.7, "not fully relaxed"], [18.0, 21.3], [21.0, 16.3, "not fully relaxed"]], "PBEsol": [[0.0, -12.3], [3.0, 4.1], [6.0, 16.4], [9.0, 24.0], [12.0, 25.9], [12.75, 26.4], [13.5, 17.4, "not fully relaxed"], [15.0, 16.9, "not fully relaxed"], [18.0, 17.4, "not fully relaxed"], [21.0, 16.6, "not fully relaxed"]], "RPBE": [[0.0, -11.1], [3.0, 3.1], [6.0, 13.6], [9.0, 19.9], [12.0, 21.4], [12.75, 14.2, "not fully relaxed"], [13.5, 14.6, "not fully relaxed"], [15.0, 14.6, "not fully relaxed"], [18.0, 18.2], [21.0, 14.1, "not fully relaxed"]]}, "strength_GPa": {"r²SCAN": 24.1, "PBEsol": 26.4, "RPBE": 21.4}, "r²SCAN_at_the_highest_stress": {"mean_sideways_stress_GPa": 11.5, "shear_stress_on_the_plane_GPa": 0.0}, "r²SCAN_structures": {"most_stretched_bond": {"atoms": "Ir–Ir", "length_A": {"at_0_percent": 2.65, "at_the_highest_stress": 3.8}, "its_nearer_atom_from_a_boundary_A": 0.7}, "roomiest_hole": {"at_0_percent": {"radius_to_the_nearest_nucleus_A": 2.2, "that_atom's_first_distance_from_a_boundary_A": 2}, "at_the_highest_stress": {"radius_to_the_nearest_nucleus_A": 2.4, "that_atom's_first_distance_from_a_boundary_A": 1}, "at_21_percent_not_fully_relaxed": {"radius_to_the_nearest_nucleus_A": 2.9, "that_atom's_first_distance_from_a_boundary_A": 1}}, "largest_sideways_slip_between_neighbours_A": {"at_the_highest_stress": 0.6, "at_21_percent_not_fully_relaxed": 2.9}}}, "result": {"strength_GPa": {"r²SCAN": 24.1, "PBEsol": 26.4, "RPBE": 21.4}, "change_from_the_clean_boundary_percent": {"r²SCAN": -31.5, "PBEsol": -30.9, "RPBE": -21.8}, "agreement": "The methods span 19% of the highest strength. In r²SCAN, PBEsol and RPBE it's weaker than the clean boundary. In r²SCAN a boundary rearranged before its highest stress, so that comparison is less sure."}, "structure": {"about": "The bicrystal at its highest stress, relaxed in r²SCAN, in Cartesian Å. Its boundaries began near 0.5 and 0.0 of its height.", "cell": [[3.853, 0.0, 0.0], [0.0, 6.092, 0.0], [0.0, 0.0, 31.136]], "atoms": ["Ir 2.90 2.12 1.21", "Ir 0.97 0.26 1.67", "Ir 2.90 4.54 2.38", "Ir 0.97 2.71 2.94", "Ir 2.90 0.86 3.61", "Ir 0.97 5.14 4.21", "Ir 2.90 3.33 4.87", "Ir 0.97 1.49 5.51", "Ir 2.90 5.76 6.13", "Ir 0.97 3.94 6.80", "Ir 2.90 2.12 7.39", "Ir 0.97 0.31 8.06", "Ir 2.90 4.57 8.68", "Ir 0.97 2.74 9.31", "Ir 2.90 0.93 9.98", "Ir 0.97 5.20 10.57", "Ir 2.90 3.36 11.24", "Ir 0.97 1.52 11.81", "Ir 2.90 5.81 12.52", "Ir 0.97 3.94 12.98", "Ir 0.97 -0.39 14.87", "Ir 0.97 3.98 16.78", "Ir 2.89 5.84 17.25", "Ir 0.97 1.56 17.95", "Ir 2.89 3.39 18.51", "Ir 0.97 5.24 19.19", "Ir 2.89 0.96 19.78", "Ir 0.97 2.77 20.45", "Ir 2.89 4.60 21.08", "Ir 0.97 0.34 21.70", "Ir 2.89 2.16 22.37", "Ir 0.97 3.98 22.96", "Ir 2.89 5.79 23.63", "Ir 0.97 1.53 24.25", "Ir 2.89 3.36 24.88", "Ir 0.97 5.17 25.55", "Ir 2.89 0.90 26.14", "Ir 0.97 2.74 26.81", "Ir 2.89 4.58 27.38", "Ir 0.97 0.29 28.09", "Ir 2.89 2.16 28.55", "Ir 2.90 6.48 30.43", "Th 2.90 1.94 14.87", "Th 0.97 4.15 30.43"]}, "notes_on_the_results": {"doubts": ["In r²SCAN, the boundary with Th left its starting form before its highest stress, as neighbours slid by over 1 Å, so that is a rearranged structure's."]}, "run_times": ["r²SCAN stresses of the perfect crystal, for its lattice, in VASP (1 atoms): 82 s on 16 vCPUs (Intel Xeon).", "PBEsol stresses of the perfect crystal, for its lattice, in VASP (1 atoms): 51 s on 16 vCPUs (AMD EPYC).", "RPBE stresses of the perfect crystal, for its lattice, in VASP (1 atoms): 42 s on 16 vCPUs (AMD EPYC).", "r²SCAN relaxation in VASP, 21 runs (44 atoms): 652 to 4,023 s each on 32 vCPUs (AMD EPYC, Intel Xeon).", "r²SCAN single point from other starting moments in VASP, 2 runs (44 atoms): 1,044 to 1,421 s each on 32 vCPUs (AMD EPYC).", "PBEsol relaxation in VASP, 17 runs (44 atoms): 381 to 3,186 s each on 32 vCPUs (AMD EPYC, Intel Xeon).", "RPBE relaxation in VASP, 19 runs (44 atoms): 487 to 2,142 s each on 32 vCPUs (AMD EPYC, Intel Xeon)."]}